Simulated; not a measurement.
{"material": "perovskite BaTiO₃ with 6 Y for Ba and 6 Al for Ti in 8 formula units, with its cations in a quasi-random order, stress-free", "wanted": "its energy against competing phases", "series": ["perovskite ATiO₃ with 6 Y for A and 6 Al for Ti in 8 formula units, with its cations in a quasi-random order, stress-free: A changes", "perovskite BaTiO₃ with 6 M for Ba and 6 Al for Ti in 8 formula units, with its cations in a quasi-random order, stress-free: M changes", "perovskite BaTiO₃ with n times 1 Y for Ba and 1 Al for Ti, with its cations in a quasi-random order, stress-free: the share changes"], "method": "Plane-wave PAW DFT in VASP 6.6.1 (a patched build, r10), at 0 K and without spin, in a neutral periodic cell, Ba₂Y₆Ti₂Al₆O₂₄. It has a cutoff of 600 eV, mostly the GW potentials, a correction for Pulay stress, and 8 k-points, moved a quarter of a step off Γ. Its cations' order is the one in that cell whose pair correlations are nearest to a random alloy's. The learned potential PET-MAD searched for distortions from 34 shaken starts, and PBEsol relaxed its lowest 3 minima and went on from the lowest. As the cell repeats, its remaining Ba and Ti atoms form endless rows of sites under 4 Å apart. Each functional relaxed the atoms and the lattice itself, and went on downhill wherever a vibration at Γ was unstable, alone or with a strain, whose stiffness was taken from the learned potential. So only distortions with this cell's period were tried. Each other phase has its own search and relaxations, in a cell and on a k-mesh of its own. HSE06's energies are for the r²SCAN+rVV10 structures, as PBEsol's on a fine k-mesh plus the hybrid's change from it on a coarse one.", "definitions": "A formula unit is that of the undoped host, BaTiO₃, with its share of any added or missing atoms. Energies have no zero-point or thermal part, and no surfaces. A cell's framework is the bonds of the cations on Ti's sites, up to 1.3 times each one's mean length. The cell counts as its phase while it keeps most of the ideal framework's bonds, gains few others, and keeps roughly its shape, so it may be tilted, distorted, or rebuilt around a dopant. Coordinations are Hoppe's effective ones. Other compounds of these elements, which weren't tried, may lie lower.", "known_errors": ["These energies have no check against measurements for such oxides.", "In four cases, finer k-meshes moved these energies by up to 1.5 meV per formula unit (6% of that difference), and HSE06's by up to 4 meV (1% of that one).", "A doped cell is one arrangement, and not an average over them. So the arrangement, and the cell's shape, can decide the sign of a change, and of a trend with the share.", "The learned potential slightly favours polar forms. Of the first 135 cells that were searched again from another seed, two ended lower, by 1 and 4 meV per formula unit. "], "a_formula_unit_could_split_into": {"perovskite BaTiO₃": 0.25, "perovskite YAlO₃": 0.75}, "its energy over the compounds into which it could split, in meV per formula unit": {"r²SCAN+rVV10": 329.6, "PBEsol": 307.1, "LDA": 305.5, "HSE06": 334.0, "methods_agree_on_the_sign": "yes"}, "each_phase_in_r²SCAN+rVV10": {"perovskite": {"space_group": "Cc", "a_b_c_A": [3.78, 3.748, 3.78], "volume_per_formula_unit_A3": 53.56, "mean_bond_A_and_coordination": {"Ba": [2.745, 10.9], "Y": [2.431, 8.3], "Al": [1.912, 6.0], "Ti": [1.943, 6.0]}, "framework's_bonds": {"ideal": 48, "lost": 0, "new": 0}, "largest_shift_from_an_ideal_site_A": 0.51, "HSE06_gap_eV": 4.45}, "perovskite BaTiO₃": {"space_group": "R3m", "a_b_c_A": [4.005, 4.005, 4.007], "volume_per_formula_unit_A3": 64.27, "mean_bond_A_and_coordination": {"Ba": [2.829, 11.9], "Ti": [1.952, 5.1]}, "framework's_bonds": {"ideal": 24, "lost": 0, "new": 0}, "largest_shift_from_an_ideal_site_A": 0.19, "HSE06_gap_eV": 3.87}, "perovskite YAlO₃": {"space_group": "Pnma", "a_b_c_A": [3.705, 3.705, 3.681], "volume_per_formula_unit_A3": 50.53, "mean_bond_A_and_coordination": {"Y": [2.368, 7.5], "Al": [1.902, 6.0]}, "framework's_bonds": {"ideal": 24, "lost": 0, "new": 0}, "largest_shift_from_an_ideal_site_A": 0.45, "HSE06_gap_eV": 7.38}}, "run_times": ["a search with the learned potential PET-MAD, 3 runs (20 to 40 atoms): 81 to 149 s each on 16 vCPUs (AMD EPYC, Intel Xeon).", "PBEsol relaxation in VASP, 4 runs (40 atoms): 198 to 241 s each on 32 vCPUs (AMD EPYC).", "PBEsol forces on displaced atoms in VASP, 7 runs (40 atoms): 906 to 2,290 s each on 32 vCPUs (AMD EPYC, Intel Xeon).", "r²SCAN+rVV10 relaxation in VASP (40 atoms): 1,222 s on 32 vCPUs (AMD EPYC).", "PBEsol permittivity and Born charges by perturbation theory in VASP, 2 runs (40 atoms): 1,134 to 1,217 s each on 32 vCPUs (AMD EPYC).", "r²SCAN+rVV10 forces on displaced atoms in VASP, 5 runs (40 atoms): 612 to 957 s each on 32 vCPUs (AMD EPYC, Intel Xeon).", "r²SCAN+rVV10 relaxation under constant forces in VASP, 3 runs (40 atoms): 657 to 2,122 s each on 32 vCPUs (AMD EPYC).", "r²SCAN+rVV10 levels on a fine mesh in VASP (40 atoms): 425 s on 32 vCPUs (AMD EPYC).", "PBEsol relaxation under constant forces in VASP, 2 runs (40 atoms): 333 to 392 s each on 32 vCPUs (AMD EPYC).", "PBEsol levels on a fine mesh in VASP, 2 runs (40 atoms): 338 to 389 s each on 32 vCPUs (AMD EPYC).", "LDA relaxation in VASP (40 atoms): 310 s on 32 vCPUs (AMD EPYC).", "LDA forces on displaced atoms in VASP, 2 runs (40 atoms): 161 to 843 s each on 32 vCPUs (AMD EPYC).", "LDA permittivity and Born charges by perturbation theory in VASP (40 atoms): 1,046 s on 32 vCPUs (AMD EPYC).", "LDA relaxation under constant forces in VASP, 2 runs (40 atoms): 159 to 339 s each on 32 vCPUs (AMD EPYC, Intel Xeon).", "LDA levels on a fine mesh in VASP (40 atoms): 397 s on 32 vCPUs (AMD EPYC).", "HSE06 single point in VASP, 3 runs (20 to 40 atoms): 238 to 596 s each on 32 vCPUs (AMD EPYC).", "dielectric-dependent hybrid single point in VASP (40 atoms): 801 s on 32 vCPUs (AMD EPYC).", "PBEsol relaxation in VASP, 6 runs (20 atoms): 72 to 265 s each on 16 vCPUs (AMD EPYC, Intel Xeon).", "PBEsol forces on displaced atoms in VASP, 4 runs (20 atoms): 243 to 845 s each on 16 vCPUs (AMD EPYC, Intel Xeon).", "r²SCAN+rVV10 relaxation in VASP, 2 runs (20 atoms): 420 to 628 s each on 16 vCPUs (AMD EPYC).", "PBEsol permittivity and Born charges by perturbation theory in VASP, 2 runs (20 atoms): 324 to 1,120 s each on 16 vCPUs (AMD EPYC, Intel Xeon).", "r²SCAN+rVV10 forces on displaced atoms in VASP, 4 runs (20 atoms): 353 to 859 s each on 16 vCPUs (AMD EPYC, Intel Xeon).", "LDA relaxation in VASP, 2 runs (20 atoms): 111 to 174 s each on 16 vCPUs (AMD EPYC, Intel Xeon).", "LDA forces on displaced atoms in VASP, 2 runs (20 atoms): 150 to 547 s each on 16 vCPUs (AMD EPYC, Intel Xeon).", "PBEsol levels on a fine mesh in VASP, 2 runs (20 atoms): 95 to 291 s each on 16 vCPUs (AMD EPYC)."]}